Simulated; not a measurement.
{"formula": "Fr2NaMgF6", "space_group": "Fm-3m", "property": "band gap", "method": {"name": "HSE06, without phonons or spin–orbit coupling", "program": "dft", "known_error": "In our tests HSE06 and r²SCAN disagreed on which magnets are half-metals, as on Co₂MnSi and Co₂FeSi, and we have no test of one spin's gap against measurement."}, "notes": ["HSE06 exaggerates a metal's splitting of the spins, and can make a half-metal of one that really has no such gap, or no moments.", "The calculation keeps the crystal's symmetry, so it could miss a gap that needs orbitals or charges to order, or atoms to pair.", "The remaining notes are on the crystal's structure and ground state.", "Nearly all the compounds of Fr from which the hull is built are copies of like elements' compounds, so a missing competing phase is likelier than usual.", "Without a U, r²SCAN can turn an insulating oxide or halide with moments into a metal.", "r²SCAN can give a metal moments that are too large, or that the real one lacks, and can choose the wrong order."], "structure": {"cell": {"a": 8.75}, "sites": [["Fr", "8c", 0.25, 0.25, 0.25], ["Na", "4a", 0, 0, 0], ["Mg", "4b", 0.5, 0.5, 0.5], ["F", "24e", 0.2704, 0, 0]], "relaxed_in": "r²SCAN", "starting_structure": "a guess, made by putting other elements into another crystal's structure, with its cell estimated from like compounds, by learned potentials and a fit to DFT's volumes"}, "values": {"band_gap_eV": 0.0, "gap_of_one_spin_eV": 9.01, "sizes_of_the_largest_moments_within_atomic_spheres_μB": {"F": 0.13, "Fr": 0.1}}, "ground_state": {"method": "r²SCAN", "program": "dft", "energy_above_hull_meV_per_atom": 36, "band_gap_eV": 0.0, "band_gap_with_spin_orbit_eV": 0.0, "magnetic_order": "ferromagnetic"}, "notes_on_the_results": {"notes": ["It is a half-metal in HSE06: the majority spin has a gap of 9.01 eV, with the Fermi level about 0.4 eV above the gap's lower edge.", "In r²SCAN it is a half-metal too."]}, "run_times": {"this_property": ["HSE06 single point with band energies (10 atoms, 5×5×5 k-mesh, bands at 8 k-points, spin-polarised): 23 s on 32 vCPUs (AMD EPYC)."]}}